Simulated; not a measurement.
{"formula": "SbB2O4F", "space_group": "P3_2", "property": "infrared spectrum", "method": {"name": "r²SCAN, from the harmonic vibrations at Γ and the Born charges", "program": "dft", "known_error": "In our tests of r²SCAN on 200 measured infrared and Raman lines of 41 crystals, half of the frequencies were within 1.6% and nine in ten within 7%, soft ones worst, but no intensity was compared with a measurement."}, "notes": ["By symmetry, the optical modes are 23A + 23E, seen in both Raman and infrared spectra.", "Only a few kinds of bond are examined in naming a mode's motion, so it may also stretch others.", "The lines are at their harmonic, transverse frequencies. Stability away from Γ wasn't calculated. Intensities are areas, averaged over directions and for a mole of the formula as it's written. A relative one has the largest as 100. Brackets give the direction of the field that is absorbed. Only the main shares of the kinetic energy are given.", "The values leave out spin–orbit coupling.", "The remaining notes are on the crystal's structure and ground state.", "The gap in r²SCAN is typically 20 to 30% too narrow, by our tests.", "With spin–orbit coupling a gap in r²SCAN is usually too narrow, so it needn't be nearer the real one than the gap without."], "caution": "Some of these results are doubtful; see the notes after them.", "values": {"infrared_active_lines": 46, "strongest_line_cm-1": 992, "its_intensity_km_per_mol": 1271, "total_intensity_km_per_mol": 8017, "highest_polar_longitudinal_frequency_cm-1": 1171, "lines": [{"frequency_cm-1": 101, "symmetry": "E (⊥ c)", "relative_intensity": 14, "raman_active": true, "kinetic_energy": "Sb 50%, O 24%, F 22%"}, {"frequency_cm-1": 103, "symmetry": "A (∥ c)", "relative_intensity": 0, "raman_active": true, "kinetic_energy": "Sb 71%, F 20%"}, {"frequency_cm-1": 114, "symmetry": "E (⊥ c)", "relative_intensity": 9, "raman_active": true, "kinetic_energy": "Sb 41%, O 29%, F 26%"}, {"frequency_cm-1": 125, "symmetry": "A (∥ c)", "relative_intensity": 3, "raman_active": true, "kinetic_energy": "F 45%, O 28%, Sb 23%"}, {"frequency_cm-1": 139, "symmetry": "A (∥ c)", "relative_intensity": 0, "raman_active": true, "kinetic_energy": "F 37%, Sb 32%, O 25%"}, {"frequency_cm-1": 140, "symmetry": "E (⊥ c)", "relative_intensity": 4, "raman_active": true, "kinetic_energy": "Sb 72%"}, {"frequency_cm-1": 163, "symmetry": "A (∥ c)", "relative_intensity": 1, "raman_active": true, "kinetic_energy": "O 45%, Sb 29%, F 20%"}, {"frequency_cm-1": 165, "symmetry": "E (⊥ c)", "relative_intensity": 3, "raman_active": true, "kinetic_energy": "F 49%, O 37%"}, {"frequency_cm-1": 174, "symmetry": "A (∥ c)", "relative_intensity": 8, "raman_active": true, "kinetic_energy": "O 33%, Sb 33%, F 29%"}, {"frequency_cm-1": 196, "symmetry": "E (⊥ c)", "relative_intensity": 17, "raman_active": true, "kinetic_energy": "Sb 45%, O 32%, F 15%"}, {"frequency_cm-1": 213, "symmetry": "A (∥ c)", "relative_intensity": 15, "raman_active": true, "kinetic_energy": "Sb 51%, O 36%"}, {"frequency_cm-1": 247, "symmetry": "E (⊥ c)", "relative_intensity": 1, "raman_active": true, "kinetic_energy": "O 54%, F 27%"}, {"frequency_cm-1": 268, "symmetry": "E (⊥ c)", "relative_intensity": 9, "raman_active": true, "kinetic_energy": "O 56%, F 27%"}, {"frequency_cm-1": 316, "symmetry": "A (∥ c)", "relative_intensity": 0, "raman_active": true, "kinetic_energy": "O 73%, F 18%"}, {"frequency_cm-1": 322, "symmetry": "A (∥ c)", "relative_intensity": 4, "raman_active": true, "kinetic_energy": "O 89%"}, {"frequency_cm-1": 340, "symmetry": "E (⊥ c)", "relative_intensity": 2, "raman_active": true, "kinetic_energy": "O 81%"}, {"frequency_cm-1": 394, "symmetry": "A (∥ c)", "relative_intensity": 0, "raman_active": true, "kinetic_energy": "O 83%"}, {"frequency_cm-1": 423, "symmetry": "A (∥ c)", "relative_intensity": 0, "raman_active": true, "kinetic_energy": "O 72%, F 19%"}, {"frequency_cm-1": 442, "symmetry": "A (∥ c)", "relative_intensity": 1, "raman_active": true, "kinetic_energy": "O 83%"}, {"frequency_cm-1": 460, "symmetry": "E (⊥ c)", "relative_intensity": 2, "raman_active": true, "kinetic_energy": "O 80%"}, {"frequency_cm-1": 478, "symmetry": "E (⊥ c)", "relative_intensity": 6, "raman_active": true, "kinetic_energy": "O 82%"}, {"frequency_cm-1": 517, "symmetry": "E (⊥ c)", "relative_intensity": 5, "raman_active": true, "kinetic_energy": "O 76%"}, {"frequency_cm-1": 542, "symmetry": "A (∥ c)", "relative_intensity": 0, "raman_active": true, "kinetic_energy": "O 59%, F 34%"}, {"frequency_cm-1": 543, "symmetry": "E (⊥ c)", "relative_intensity": 1, "raman_active": true, "kinetic_energy": "O 68%, F 17%"}, {"frequency_cm-1": 580, "symmetry": "E (⊥ c)", "relative_intensity": 2, "raman_active": true, "kinetic_energy": "O 77%, B 16%"}, {"frequency_cm-1": 592, "symmetry": "A (∥ c)", "relative_intensity": 12, "raman_active": true, "kinetic_energy": "O 76%, B 17%"}, {"frequency_cm-1": 615, "symmetry": "A (∥ c)", "relative_intensity": 0, "raman_active": true, "kinetic_energy": "O 64%, B 30%"}, {"frequency_cm-1": 650, "symmetry": "E (⊥ c)", "relative_intensity": 0, "raman_active": true, "kinetic_energy": "O 59%, B 31%"}, {"frequency_cm-1": 680, "symmetry": "A (∥ c)", "relative_intensity": 1, "raman_active": true, "kinetic_energy": "O 78%, B 18%"}, {"frequency_cm-1": 724, "symmetry": "E (⊥ c)", "relative_intensity": 26, "raman_active": true, "kinetic_energy": "O 67%, B 25%"}, {"frequency_cm-1": 762, "symmetry": "A (∥ c)", "relative_intensity": 2, "raman_active": true, "kinetic_energy": "O 72%, B 27%"}, {"frequency_cm-1": 769, "symmetry": "E (⊥ c)", "relative_intensity": 46, "raman_active": true, "kinetic_energy": "O 77%, B 21%"}, {"frequency_cm-1": 850, "symmetry": "A (∥ c)", "relative_intensity": 0, "raman_active": true, "kinetic_energy": "O 54%, B 38%"}, {"frequency_cm-1": 853, "symmetry": "E (⊥ c)", "relative_intensity": 45, "raman_active": true, "kinetic_energy": "O 58%, B 41%", "motion": "stretches B–O"}, {"frequency_cm-1": 892, "symmetry": "E (⊥ c)", "relative_intensity": 1, "raman_active": true, "kinetic_energy": "O 68%, B 29%", "motion": "stretches B–O"}, {"frequency_cm-1": 896, "symmetry": "A (∥ c)", "relative_intensity": 8, "raman_active": true, "kinetic_energy": "O 60%, B 40%", "motion": "stretches B–O"}, {"frequency_cm-1": 921, "symmetry": "A (∥ c)", "relative_intensity": 20, "raman_active": true, "kinetic_energy": "B 63%, O 36%", "motion": "stretches B–O"}, {"frequency_cm-1": 942, "symmetry": "E (⊥ c)", "relative_intensity": 61, "raman_active": true, "kinetic_energy": "B 61%, O 36%", "motion": "stretches B–O"}, {"frequency_cm-1": 956, "symmetry": "A (∥ c)", "relative_intensity": 33, "raman_active": true, "kinetic_energy": "B 67%, O 31%", "motion": "stretches B–O"}, {"frequency_cm-1": 992, "symmetry": "E (⊥ c)", "relative_intensity": 100, "raman_active": true, "kinetic_energy": "B 69%, O 27%", "motion": "stretches B–O"}, {"frequency_cm-1": 999, "symmetry": "A (∥ c)", "relative_intensity": 87, "raman_active": true, "kinetic_energy": "B 83%", "motion": "stretches B–O"}, {"frequency_cm-1": 1040, "symmetry": "E (⊥ c)", "relative_intensity": 27, "raman_active": true, "kinetic_energy": "B 71%, O 21%", "motion": "stretches B–O and B–F"}, {"frequency_cm-1": 1043, "symmetry": "A (∥ c)", "relative_intensity": 15, "raman_active": true, "kinetic_energy": "B 77%", "motion": "stretches B–O and B–F"}, {"frequency_cm-1": 1070, "symmetry": "E (⊥ c)", "relative_intensity": 32, "raman_active": true, "kinetic_energy": "B 73%, O 22%", "motion": "stretches B–O"}, {"frequency_cm-1": 1071, "symmetry": "A (∥ c)", "relative_intensity": 6, "raman_active": true, "kinetic_energy": "B 53%, O 44%", "motion": "stretches B–O"}, {"frequency_cm-1": 1127, "symmetry": "E (⊥ c)", "relative_intensity": 0, "raman_active": true, "kinetic_energy": "B 70%, O 30%", "motion": "stretches B–O"}]}, "structure": {"cell": {"a": 6.771, "c": 6.382}, "sites": [["Sb", "3a", 0.0338, 0.2754, 0], ["B", "3a", 0.0331, 0.3039, 0.4401], ["B", "3a", 0.5434, 0.3077, 0.993], ["O", "3a", 0.0711, 0.9003, 0.6349], ["O", "3a", 0.3132, 0.1435, 0.9247], ["O", "3a", 0.4546, 0.0521, 0.6129], ["O", "3a", 0.5547, 0.2884, 0.2202], ["F", "3a", 0.2252, 0.4737, 0.5441]], "relaxed_in": "r²SCAN", "starting_structure": "a guess, made by putting other elements into another crystal's structure, and relaxing or resizing it with learned potentials"}, "ground_state": {"method": "r²SCAN", "program": "dft", "energy_above_hull_meV_per_atom": 8, "magnetic_order": "none"}, "notes_on_the_results": {"notes": ["The second strongest line, at 999 cm⁻¹, is 87% as strong as the strongest, so a small error could make them change places.", "The Born charges, as means over directions and each element's atoms, are 4.18 for Sb, 2.59 for B, −2.06 for O and −1.13 for F. A line's dipole needn't follow from the mean Born charges, since their principal values run from 3.03 to 5.06 for Sb, from 2.08 to 3.20 for B, from −3.22 to −0.84 for O and from −1.82 to −0.66 for F."]}, "run_times": {"this_property": ["r²SCAN DFPT Γ-point phonons, permittivity and Born charges with their ground state (24 atoms, 4×4×4 k-mesh, further k-points of its own for the field's response): 57 s on 16 vCPUs (AMD EPYC)."]}}